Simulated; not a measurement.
{"series": "Ordered monolayers: R = octyl; bare MgO(100); 3.25 molecules per nm²", "what_changes": "the head", "about": "These values are gathered from the members' own records, and the series may have further members that aren't given here. A pair of members is compared in the methods that have both. The methods disagree on it if two put it in opposite orders, each by more than any stated margin, and it's otherwise too close to tell if one is within that margin. Signs are counted likewise. A percentage is null where the mean size is within the margin. Agreement between methods doesn't show that they're right.", "quantities": [{"quantity": "the energy of the equation, per molecule, in eV", "methods_and_checks": ["Plane-wave PAW DFT in VASP 6.6.1, at 0 K with no vibrations. rev-vdW-DF2 relaxed the structures, and r²SCAN+rVV10, optB88-vdW and BEEF-vdW are single points on those. These calculations missed our marks against measured monolayers, as their changes of work function are off by 69 to 87%, mostly too negative, and their energies are unchecked. A second, harder search of 55 random layers found a packing over 0.1 eV lower for 3 of them, by up to 0.3 eV (16%). It moved their changes of work function, which depend strongly on the packing, by about 0.14 eV (12%) on average, and by up to 1.6 eV."], "members": [{"member": "R–COOH → RCOO* + H*", "rev-vdW-DF2": -1.94, "r²SCAN+rVV10": -2.14, "optB88-vdW": -2.31, "BEEF-vdW": -1.69}, {"member": "R–NH₂ → RNH₂*", "rev-vdW-DF2": -1.19, "r²SCAN+rVV10": -1.27, "optB88-vdW": -1.51, "BEEF-vdW": -0.96}, {"member": "R–OH → RO* + H*", "note": "Protons moved as it relaxed. In each cell the molecules have given 1 to the face, where by the equation they give 2. The values are of the relaxed structure.", "rev-vdW-DF2": -1.3, "r²SCAN+rVV10": -1.4, "optB88-vdW": -1.61, "BEEF-vdW": -1.0}, {"member": "R–PO(OH)₂ → RPO₃H* + H*", "rev-vdW-DF2": -2.81, "r²SCAN+rVV10": -3.07, "optB88-vdW": -3.22, "BEEF-vdW": -2.43}, {"member": "R–SH → RS* + H*", "note": "Protons moved as it relaxed. In each cell the molecules have given 1 to the face, where by the equation they give 2. The values are of the relaxed structure.", "rev-vdW-DF2": -1.13, "r²SCAN+rVV10": -1.23, "optB88-vdW": -1.43, "BEEF-vdW": -0.82}, {"member": "R–SO₃H → RSO₃* + H*", "rev-vdW-DF2": -2.62, "r²SCAN+rVV10": -2.87, "optB88-vdW": -3.03, "BEEF-vdW": -2.37}], "agreement": {"margin": 0.1, "all methods": {"on_each_member's_sign": {"agree": 6, "disagree": 0}, "on_each_pair's_order": {"agree": 12, "disagree": 0, "too_close_to_tell": 3}}, "r²SCAN+rVV10 against rev-vdW-DF2": {"on_each_member's_sign": {"agree": 6, "disagree": 0}, "on_each_pair's_order": {"agree": 14, "disagree": 0, "too_close_to_tell": 1}, "mean_difference": -0.165, "mean_absolute_difference_as_percent_of_the_mean_size": 9.0, "mean_absolute_difference_in_changes_between_members_as_percent_of_their_mean_size": 10.9}, "optB88-vdW against rev-vdW-DF2": {"on_each_member's_sign": {"agree": 6, "disagree": 0}, "on_each_pair's_order": {"agree": 13, "disagree": 0, "too_close_to_tell": 2}, "mean_difference": -0.353, "mean_absolute_difference_as_percent_of_the_mean_size": 19.3, "mean_absolute_difference_in_changes_between_members_as_percent_of_their_mean_size": 6.8}, "BEEF-vdW against rev-vdW-DF2": {"on_each_member's_sign": {"agree": 6, "disagree": 0}, "on_each_pair's_order": {"agree": 12, "disagree": 0, "too_close_to_tell": 3}, "mean_difference": 0.287, "mean_absolute_difference_as_percent_of_the_mean_size": 15.7, "mean_absolute_difference_in_changes_between_members_as_percent_of_their_mean_size": 7.4}}}, {"quantity": "the change of work function, in eV", "methods_and_checks": ["Plane-wave PAW DFT in VASP 6.6.1, at 0 K with no vibrations. rev-vdW-DF2 relaxed the structures, and r²SCAN+rVV10, optB88-vdW and BEEF-vdW are single points on those. These calculations missed our marks against measured monolayers, as their changes of work function are off by 69 to 87%, mostly too negative, and their energies are unchecked. A second, harder search of 55 random layers found a packing over 0.1 eV lower for 3 of them, by up to 0.3 eV (16%). It moved their changes of work function, which depend strongly on the packing, by about 0.14 eV (12%) on average, and by up to 1.6 eV."], "members": [{"member": "R–COOH → RCOO* + H*", "rev-vdW-DF2": 0.69, "r²SCAN+rVV10": 0.77, "optB88-vdW": 0.7, "BEEF-vdW": 0.79}, {"member": "R–NH₂ → RNH₂*", "rev-vdW-DF2": -1.32, "r²SCAN+rVV10": -1.33, "optB88-vdW": -1.33, "BEEF-vdW": -1.32}, {"member": "R–OH → RO* + H*", "note": "Protons moved as it relaxed. In each cell the molecules have given 1 to the face, where by the equation they give 2. The values are of the relaxed structure.", "rev-vdW-DF2": -0.11, "r²SCAN+rVV10": -0.06, "optB88-vdW": -0.11, "BEEF-vdW": -0.06}, {"member": "R–PO(OH)₂ → RPO₃H* + H*", "rev-vdW-DF2": 0.98, "r²SCAN+rVV10": 1.08, "optB88-vdW": 0.99, "BEEF-vdW": 1.07}, {"member": "R–SH → RS* + H*", "note": "Protons moved as it relaxed. In each cell the molecules have given 1 to the face, where by the equation they give 2. The values are of the relaxed structure.", "rev-vdW-DF2": 0.86, "r²SCAN+rVV10": 0.92, "optB88-vdW": 0.86, "BEEF-vdW": 0.91}, {"member": "R–SO₃H → RSO₃* + H*", "rev-vdW-DF2": 0.88, "r²SCAN+rVV10": 0.98, "optB88-vdW": 0.89, "BEEF-vdW": 0.98}], "agreement": {"margin": 0.3, "all methods": {"on_each_member's_sign": {"agree": 5, "disagree": 0, "too_close_to_tell": 1}, "on_each_pair's_order": {"agree": 9, "disagree": 0, "too_close_to_tell": 6}}, "r²SCAN+rVV10 against rev-vdW-DF2": {"on_each_member's_sign": {"agree": 5, "disagree": 0, "too_close_to_tell": 1}, "on_each_pair's_order": {"agree": 9, "disagree": 0, "too_close_to_tell": 6}, "mean_difference": 0.0633, "mean_absolute_difference_as_percent_of_the_mean_size": 8.3, "mean_absolute_difference_in_changes_between_members_as_percent_of_their_mean_size": 4.9}, "optB88-vdW against rev-vdW-DF2": {"on_each_member's_sign": {"agree": 5, "disagree": 0, "too_close_to_tell": 1}, "on_each_pair's_order": {"agree": 9, "disagree": 0, "too_close_to_tell": 6}, "mean_difference": 0.00333, "mean_absolute_difference_as_percent_of_the_mean_size": 0.8, "mean_absolute_difference_in_changes_between_members_as_percent_of_their_mean_size": 1.0}, "BEEF-vdW against rev-vdW-DF2": {"on_each_member's_sign": {"agree": 5, "disagree": 0, "too_close_to_tell": 1}, "on_each_pair's_order": {"agree": 9, "disagree": 0, "too_close_to_tell": 6}, "mean_difference": 0.065, "mean_absolute_difference_as_percent_of_the_mean_size": 8.1, "mean_absolute_difference_in_changes_between_members_as_percent_of_their_mean_size": 4.7}}}]}